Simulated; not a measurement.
{"material": "Cmce BaB₂Se₆(001) on P-3m1 Sm₂O₂S(0001)", "family": "junctions of semiconductors and insulators", "design": {"substrate": "Sm2O2S", "film": "BaB2Se6", "fit": 1}, "method": "One abrupt interface between two stoichiometric slabs in vacuum, at 0 K, with the film strained to the substrate. Indices are on the axes of each space group's standard setting. Each crystal was relaxed beforehand in r²SCAN+rVV10 in VASP. The learned potential PET-MAD ranked its faces and endings, and with D3 chose the arrangement, and but for magnetic metals and some other magnets set the film's thinning and inner displacements and each slab's far face, which DFT holds as they are. r²SCAN+rVV10 in our DFT code (PAW, 480 eV, dipole correction) relaxed up to 6 Å on each side of the interface, and the same atoms of each slab alone, for up to three pairs of endings. The values are those of the pair with the highest work of separation less the cost of its two cuts, which is the potential's less what the bare slabs gain in DFT. Band edges are those of the unstrained bulk crystals in HSE06, plus any spin–orbit shift from r²SCAN in VASP, lined up by the atoms' potentials in each slab's middle, and followed to the interface along any field there.", "check_against_measurements": {"summary": "The valence offsets were compared with published measurements on 103 pairs, whatever face was measured, and the conduction offsets on 40, many of them derived from measured gaps. They were 0.91 and 0.93 eV off (root mean square). Half of the valence offsets were within 0.38 eV, but 19 missed by over 1 eV, and the worst by 3.9 eV. Sorted afterwards, those with a face that is said to be made neutral by a partly filled plane, or with a warning of a field, did no better than predicting no change, and those with a gap of over 6 eV were about 1.2 eV off. The work and the dipole are unchecked. About a fifth of the library was added after this comparison: most of its magnets, ordered alloys and semimetals, every crystal of over 24 atoms, and those with Pr, Nd or a noble gas.", "properties": {"valence offset": {"bar": "missed, with a mean error in a change of 0.92 eV, against a bar of 0.35 and 1.76 for predicting no change", "least_change_taken_as_resolved": "0.95 eV"}, "conduction offset": {"bar": "missed, with a mean error in a change of 0.70 eV, against a bar of 0.35 and 1.42 for predicting no change", "least_change_taken_as_resolved": "0.95 eV"}}}, "known_limit": "Where our DFT code holds a lanthanide's 4f shell in the core, it uses pslibrary's PAW files with an added f projector. That projector was set by agreement with VASP, so a repeat in VASP isn't wholly independent.", "warnings": ["The 4f electrons of Sm are held in the core, as for a trivalent atom, by pslibrary's PAW files with an added f projector that was set by agreement with VASP.", "Nothing tests whether the two crystals would react, or whether this interface could be grown. Other faces, endings or oxygen contents can give very different values."], "caution": "Some of these results are doubtful; see the notes after them.", "substrate": {"formula": "Sm2O2S", "space_group": "P-3m1", "lattice_lengths_A": [3.892, 3.892, 6.72], "face": "(0001)", "cells_in_the_ending": 1, "outer_planes_before_relaxing": "O, Sm at 0.6 Å, S at 2.5 Å", "hse06_gap_eV": 3.93, "r2scan_rvv10_gap_without_spin_orbit_coupling_eV": 3.23, "spin_orbit_coupling_included": true, "bare_ionisation_energy_eV": 5.91, "bare_electron_affinity_eV": 1.98}, "film": {"formula": "BaB2Se6", "space_group": "Cmce", "lattice_lengths_A": [11.283, 7.697, 10.299], "face": "(001)", "cells_in_the_ending": 1, "outer_planes_before_relaxing": "Se, Se₂ at 0.5 Å, BaB₂ at 1.4 Å, Se₂ at 2.4 Å", "note": "The lattice lengths are the unstrained crystal's, and the bare levels the strained film's.", "hse06_gap_eV": 2.59, "r2scan_rvv10_gap_without_spin_orbit_coupling_eV": 1.95, "spin_orbit_coupling_included": true, "bare_ionisation_energy_eV": 5.97, "bare_electron_affinity_eV": 3.37}, "fit": "3 cells of BaB₂Se₆(001) on 10 of Sm₂O₂S(0001), with [1-10] along [1-100], in 131.2 Å² and 258 atoms; the film is strained by +2.7% and −2.0% in the plane and +0.2% along its normal", "values": {"valence_offset_eV": 0.6, "conduction_offset_eV": -0.74, "work_of_separation_J_per_m2": 0.43, "shortest_distance_across_A": 2.75, "interface_dipole_eV": 0.65, "alignment": "straddling (type I), with the lower conduction edge in BaB₂Se₆ and the higher valence edge in BaB₂Se₆"}, "standard_errors": {}, "definitions": {"valence_offset_eV": "The film's valence edge less the substrate's.", "conduction_offset_eV": "The film's conduction edge less the substrate's.", "work_of_separation_J_per_m2": "The energy to part the interface into two relaxed slabs, with the film still strained.", "shortest_distance_across_A": "The shortest distance between an atom of the substrate and one of the film.", "interface_dipole_eV": "How far joining raises the film's levels against the substrate's, from where a common vacuum level puts them."}, "search": ["the learned potential PET-MAD, with D3's dispersion, relaxed 32 placings, and has a work of separation of 0.48 J/m² for this one", "Sm₂O₂S ends, before relaxing and in one cell of its face, in O, Sm at 0.6 Å, S at 2.5 Å", "BaB₂Se₆ ends, before relaxing and in one cell of its face, in Se, Se₂ at 0.5 Å, BaB₂ at 1.4 Å, Se₂ at 2.4 Å", "the potential has no spin, and was given Y in place of Sm"], "other_endings": [], "bonding": "shortest distance across 2.75 Å (Ba–O, the film's atom first); contacts within 1.17 times their covalent radii and 0.7 Å of both atoms' shortest: Ba–O 1.5 per nm² at 2.75–2.95 Å, Se–Sm 6.1 per nm² at 3.04–3.59 Å", "structure": {"cell_A": [[0.0, 6.741, 0.0], [-19.46, 0.0, 0.0], [0.0, 0.0, 51.84]], "symbols": "O Sm S Sm O O Sm S Sm O O Sm S Sm O O Sm S Sm O O Sm S Sm O O Sm S Sm O O Sm S Sm O O Sm S Sm O O Sm S Sm O O Sm S Sm O O Sm S Sm O O Sm S Sm O O Sm S Sm O O Sm S Sm O O Sm S Sm O O Sm S Sm O O Sm S Sm O O Sm S Sm O O Sm S Sm O O Sm S Sm O O Sm S Sm O O Sm S Sm O O Sm S Sm O O Sm S Sm O O Sm S Sm O O Sm S Sm O O Sm S Sm O O Sm S Sm O O Sm S Sm O O Sm S Sm O Se Se Se Ba B B Se Se Se Se Se Se Ba B B Se Se Se Se Se Se Ba B B Se Se Se Se Se Se Ba B B Se Se Se Se Se Se Ba B B Se Se Se Se Se Se Ba B B Se Se Se Se Se Se Ba B B Se Se Se Se Se Se Ba B B Se Se Se Se Se Se Ba B B Se Se Se Se Se Se Ba B B Se Se Se Se Se Se Ba B B Se Se Se Se Se Se Ba B B Se Se Se", "substrate_atoms": 150, "positions_from_the_learned_potential_A": [[-15.57, 2.25, 6.67], [-13.62, 1.12, 7.23], [-15.57, 0.0, 9.08], [-15.57, 2.25, 10.93], [-13.62, 1.12, 11.46], [-15.57, 2.25, 13.2], [-13.62, 1.12, 13.8], [-15.57, 6.74, 15.69], [-15.57, 2.25, 17.58], [-13.62, 1.12, 18.18], [-15.57, 2.25, 19.92], [-13.62, 1.13, 20.45], [-15.61, 0.01, 22.32], [-15.5, 2.27, 24.12], [-13.56, 1.11, 24.56], [-17.51, 5.62, 6.67], [-15.57, 4.49, 7.23], [-17.52, 3.37, 9.08], [-17.52, 5.62, 10.93], [-15.57, 4.49, 11.46], [-17.51, 5.62, 13.2], [-15.57, 4.49, 13.8], [-17.51, 3.37, 15.69], [-17.51, 5.62, 17.58], [-15.57, 4.49, 18.18], [-17.51, 5.62, 19.92], [-15.57, 4.5, 20.45], [-17.52, 3.37, 22.3], [-17.46, 5.6, 24.19], [-15.57, 4.48, 24.63], [-11.68, 2.25, 6.67], [-9.73, 1.12, 7.23], [-11.68, 0.0, 9.08], [-11.68, 2.25, 10.93], [-9.73, 1.12, 11.46], [-11.68, 2.25, 13.2], [-9.73, 1.12, 13.8], [-11.68, -0.0, 15.69], [-11.68, 2.25, 17.58], [-9.73, 1.12, 18.18], [-11.68, 2.25, 19.92], [-9.73, 1.12, 20.44], [-11.67, 6.74, 22.25], [-11.64, 2.23, 24.08], [-9.76, 1.08, 24.65], [-13.62, 5.62, 6.67], [-11.68, 4.49, 7.23], [-13.62, 3.37, 9.08], [-13.63, 5.62, 10.93], [-11.68, 4.49, 11.46], [-13.62, 5.62, 13.2], [-11.68, 4.49, 13.8], [-13.62, 3.37, 15.69], [-13.62, 5.62, 17.58], [-11.68, 4.49, 18.18], [-13.62, 5.62, 19.92], [-11.67, 4.5, 20.44], [-13.62, 3.38, 22.27], [-13.58, 5.6, 24.13], [-11.63, 4.48, 24.57], [-7.78, 2.25, 6.67], [-5.84, 1.12, 7.23], [-7.79, 0.0, 9.08], [-7.79, 2.25, 10.93], [-5.84, 1.12, 11.46], [-7.78, 2.25, 13.2], [-5.84, 1.12, 13.8], [-7.78, 6.74, 15.69], [-7.78, 2.25, 17.58], [-5.84, 1.12, 18.18], [-7.78, 2.25, 19.92], [-5.85, 1.12, 20.45], [-7.79, 0.0, 22.26], [-7.83, 2.22, 24.12], [-5.86, 1.06, 24.6], [-9.73, 5.62, 6.67], [-7.79, 4.49, 7.23], [-9.73, 3.37, 9.08], [-9.73, 5.62, 10.93], [-7.78, 4.49, 11.46], [-9.73, 5.62, 13.2], [-7.78, 4.49, 13.8], [-9.73, 3.37, 15.69], [-9.73, 5.62, 17.58], [-7.78, 4.49, 18.18], [-9.73, 5.62, 19.92], [-7.79, 4.49, 20.45], [-9.73, 3.35, 22.25], [-9.74, 5.6, 24.07], [-7.84, 4.5, 24.57], [-3.89, 2.25, 6.67], [-1.95, 1.12, 7.23], [-3.89, 0.0, 9.08], [-3.9, 2.25, 10.93], [-1.95, 1.12, 11.46], [-3.89, 2.25, 13.2], [-1.95, 1.12, 13.8], [-3.89, -0.0, 15.69], [-3.89, 2.25, 17.58], [-1.95, 1.12, 18.18], [-3.89, 2.25, 19.92], [-1.95, 1.13, 20.46], [-3.89, 6.69, 22.31], [-3.95, 2.21, 24.12], [-2.02, 1.2, 24.58], [-5.84, 5.62, 6.67], [-3.89, 4.49, 7.23], [-5.84, 3.37, 9.08], [-5.84, 5.62, 10.93], [-3.89, 4.49, 11.46], [-5.84, 5.62, 13.2], [-3.89, 4.49, 13.8], [-5.84, 3.37, 15.69], [-5.84, 5.62, 17.58], [-3.89, 4.49, 18.18], [-5.84, 5.62, 19.92], [-3.9, 4.5, 20.45], [-5.82, 3.37, 22.3], [-5.92, 5.62, 24.13], [-3.98, 4.46, 24.97], [-0.0, 2.25, 6.67], [-17.52, 1.12, 7.23], [-0.0, 0.0, 9.08], [-0.0, 2.25, 10.93], [-17.51, 1.12, 11.46], [-0.0, 2.25, 13.2], [-17.51, 1.12, 13.8], [0.0, 0.0, 15.69], [-0.0, 2.25, 17.58], [-17.51, 1.12, 18.18], [-0.0, 2.25, 19.92], [-17.51, 1.13, 20.45], [-19.43, 0.03, 22.35], [-0.01, 2.3, 24.14], [-17.43, 1.3, 24.93], [-1.95, 5.62, 6.67], [-0.0, 4.49, 7.23], [-1.95, 3.37, 9.08], [-1.95, 5.62, 10.93], [-0.0, 4.49, 11.46], [-1.95, 5.62, 13.2], [-0.0, 4.49, 13.8], [-1.95, 3.37, 15.69], [-1.95, 5.62, 17.58], [-0.0, 4.49, 18.18], [-1.95, 5.62, 19.92], [-19.46, 4.5, 20.46], [-1.97, 3.42, 22.33], [-1.92, 5.67, 24.17], [-19.4, 4.49, 24.63], [-3.65, 4.88, 45.17], [-6.86, 5.26, 44.79], [-4.35, 1.75, 44.8], [-7.6, 2.09, 43.49], [-3.6, 3.35, 43.79], [-5.09, 5.4, 43.78], [-1.79, 3.16, 42.87], [-4.67, 0.41, 42.86], [-4.89, 3.97, 42.28], [-1.81, 6.1, 40.08], [-5.14, 0.99, 39.59], [-1.37, 2.5, 39.6], [-4.45, 4.28, 38.62], [-1.95, 0.82, 38.62], [-6.94, 1.01, 38.62], [-3.75, 0.86, 37.66], [-7.51, 6.07, 37.65], [-7.07, 2.48, 37.17], [-3.83, 4.73, 34.92], [-6.99, 5.36, 34.43], [-4.27, 1.58, 34.43], [-7.69, 2.04, 33.46], [-3.7, 3.26, 33.46], [-5.19, 5.32, 33.46], [-1.89, 3.23, 32.5], [-4.62, 0.26, 32.49], [-5.06, 3.85, 32.01], [-1.84, 5.79, 29.53], [-4.98, 1.12, 29.18], [-1.16, 2.19, 29.16], [-4.21, 4.32, 27.69], [-1.9, 0.61, 28.17], [-6.82, 1.15, 28.31], [-3.7, 0.91, 27.19], [-7.44, 6.23, 27.31], [-7.02, 2.67, 26.94], [-16.62, 2.63, 45.17], [-0.37, 3.02, 44.79], [-17.32, 6.25, 44.8], [-1.12, 6.59, 43.49], [-16.58, 1.1, 43.79], [-18.06, 3.15, 43.78], [-14.76, 0.91, 42.87], [-17.64, 4.91, 42.86], [-17.87, 1.73, 42.28], [-14.79, 3.85, 40.08], [-18.11, 5.48, 39.59], [-14.34, 0.26, 39.6], [-17.42, 2.04, 38.62], [-14.92, 5.32, 38.62], [-0.45, 5.51, 38.62], [-16.72, 5.36, 37.66], [-1.02, 3.82, 37.65], [-0.59, 0.23, 37.17], [-16.8, 2.48, 34.92], [-0.5, 3.12, 34.43], [-17.24, 6.07, 34.43], [-1.2, 6.54, 33.46], [-16.67, 1.02, 33.46], [-18.16, 3.07, 33.46], [-14.87, 0.98, 32.5], [-17.59, 4.75, 32.49], [-18.03, 1.6, 32.01], [-14.7, 4.06, 29.84], [-18.07, 5.3, 29.17], [-14.7, 0.57, 29.26], [-17.44, 1.67, 27.73], [-14.88, 5.5, 28.38], [-0.36, 5.21, 28.17], [-16.63, 5.08, 27.27], [-0.82, 3.46, 27.19], [-0.65, 6.62, 26.71], [-10.14, 0.39, 45.17], [-13.34, 0.77, 44.79], [-10.83, 4.0, 44.8], [-14.09, 4.34, 43.49], [-10.09, 5.6, 43.79], [-11.57, 0.91, 43.78], [-8.28, 5.4, 42.87], [-11.16, 2.66, 42.86], [-11.38, 6.22, 42.28], [-8.3, 1.6, 40.08], [-11.62, 3.23, 39.59], [-7.86, 4.75, 39.6], [-10.93, 6.53, 38.62], [-8.43, 3.07, 38.62], [-13.42, 3.26, 38.62], [-10.23, 3.11, 37.66], [-13.99, 1.58, 37.65], [-13.56, 4.73, 37.17], [-10.32, 0.23, 34.92], [-13.48, 0.87, 34.43], [-10.76, 3.83, 34.43], [-14.17, 4.29, 33.46], [-10.18, 5.51, 33.46], [-11.68, 0.82, 33.46], [-8.38, 5.47, 32.5], [-11.1, 2.51, 32.49], [-11.54, 6.1, 32.01], [-8.14, 1.76, 29.8], [-11.55, 3.26, 29.36], [-7.77, 4.96, 29.29], [-10.73, 6.67, 28.67], [-8.36, 3.25, 28.39], [-13.35, 3.44, 28.41], [-10.16, 3.26, 27.42], [-13.96, 1.8, 27.35], [-13.3, 5.09, 27.15]], "relaxed_positions_A": [[-15.57, 2.25, 6.67], [-13.62, 1.12, 7.23], [-15.57, 0.0, 9.08], [-15.57, 2.25, 10.93], [-13.62, 1.12, 11.46], [-15.57, 2.25, 13.2], [-13.62, 1.12, 13.8], [-15.57, 6.74, 15.69], [-15.57, 2.25, 17.58], [-13.62, 1.12, 18.18], [-15.57, 2.25, 19.92], [-13.62, 1.12, 20.51], [-15.6, 0.01, 22.42], [-15.52, 2.28, 24.27], [-13.58, 1.13, 24.76], [-17.51, 5.62, 6.67], [-15.57, 4.49, 7.23], [-17.52, 3.37, 9.08], [-17.52, 5.62, 10.93], [-15.57, 4.49, 11.46], [-17.51, 5.62, 13.2], [-15.57, 4.49, 13.8], [-17.51, 3.37, 15.69], [-17.51, 5.62, 17.58], [-15.57, 4.49, 18.18], [-17.51, 5.62, 19.92], [-15.57, 4.5, 20.52], [-17.52, 3.37, 22.42], [-17.48, 5.66, 24.36], [-15.57, 4.51, 24.82], [-11.68, 2.25, 6.67], [-9.73, 1.12, 7.23], [-11.68, 0.0, 9.08], [-11.68, 2.25, 10.93], [-9.73, 1.12, 11.46], [-11.68, 2.25, 13.2], [-9.73, 1.12, 13.8], [-11.68, 0.0, 15.69], [-11.68, 2.25, 17.58], [-9.73, 1.12, 18.18], [-11.68, 2.25, 19.92], [-9.73, 1.12, 20.51], [-11.67, 6.74, 22.36], [-11.64, 2.24, 24.24], [-9.76, 1.08, 24.86], [-13.62, 5.62, 6.67], [-11.68, 4.49, 7.23], [-13.62, 3.37, 9.08], [-13.63, 5.62, 10.93], [-11.68, 4.49, 11.46], [-13.62, 5.62, 13.2], [-11.68, 4.49, 13.8], [-13.62, 3.37, 15.69], [-13.62, 5.62, 17.58], [-11.68, 4.49, 18.18], [-13.62, 5.62, 19.92], [-11.67, 4.49, 20.51], [-13.62, 3.38, 22.37], [-13.58, 5.6, 24.28], [-11.63, 4.48, 24.77], [-7.78, 2.25, 6.67], [-5.84, 1.12, 7.23], [-7.79, 0.0, 9.08], [-7.79, 2.25, 10.93], [-5.84, 1.12, 11.46], [-7.78, 2.25, 13.2], [-5.84, 1.12, 13.8], [-7.78, 6.74, 15.69], [-7.78, 2.25, 17.58], [-5.84, 1.12, 18.18], [-7.78, 2.25, 19.92], [-5.84, 1.12, 20.52], [-7.78, -0.0, 22.37], [-7.81, 2.22, 24.29], [-5.86, 1.07, 24.8], [-9.73, 5.62, 6.67], [-7.79, 4.49, 7.23], [-9.73, 3.37, 9.08], [-9.73, 5.62, 10.93], [-7.78, 4.49, 11.46], [-9.73, 5.62, 13.2], [-7.78, 4.49, 13.8], [-9.73, 3.37, 15.69], [-9.73, 5.62, 17.58], [-7.78, 4.49, 18.18], [-9.73, 5.62, 19.92], [-7.79, 4.49, 20.51], [-9.72, 3.35, 22.36], [-9.73, 5.6, 24.22], [-7.82, 4.49, 24.77], [-3.89, 2.25, 6.67], [-1.95, 1.12, 7.23], [-3.89, 0.0, 9.08], [-3.9, 2.25, 10.93], [-1.95, 1.12, 11.46], [-3.89, 2.25, 13.2], [-1.95, 1.12, 13.8], [-3.89, 0.0, 15.69], [-3.89, 2.25, 17.58], [-1.95, 1.12, 18.18], [-3.89, 2.25, 19.92], [-1.95, 1.13, 20.53], [-3.89, 6.7, 22.43], [-3.94, 2.24, 24.29], [-2.01, 1.19, 24.79], [-5.84, 5.62, 6.67], [-3.89, 4.49, 7.23], [-5.84, 3.37, 9.08], [-5.84, 5.62, 10.93], [-3.89, 4.49, 11.46], [-5.84, 5.62, 13.2], [-3.89, 4.49, 13.8], [-5.84, 3.37, 15.69], [-5.84, 5.62, 17.58], [-3.89, 4.49, 18.18], [-5.84, 5.62, 19.92], [-3.89, 4.5, 20.52], [-5.82, 3.38, 22.4], [-5.89, 5.6, 24.29], [-3.95, 4.47, 25.18], [-0.0, 2.25, 6.67], [-17.52, 1.12, 7.23], [-0.0, 0.0, 9.08], [-0.0, 2.25, 10.93], [-17.51, 1.12, 11.46], [0.0, 2.25, 13.2], [-17.51, 1.12, 13.8], [0.0, 0.0, 15.69], [0.0, 2.25, 17.58], [-17.51, 1.12, 18.18], [0.0, 2.25, 19.92], [-17.51, 1.13, 20.52], [-19.44, 0.02, 22.46], [-0.0, 2.28, 24.32], [-17.44, 1.27, 25.12], [-1.95, 5.62, 6.67], [-0.0, 4.49, 7.23], [-1.95, 3.37, 9.08], [-1.95, 5.62, 10.93], [0.0, 4.49, 11.46], [-1.95, 5.62, 13.2], [0.0, 4.49, 13.8], [-1.95, 3.37, 15.69], [-1.95, 5.62, 17.58], [0.0, 4.49, 18.18], [-1.95, 5.62, 19.92], [-19.46, 4.5, 20.52], [-1.97, 3.41, 22.44], [-1.94, 5.65, 24.38], [-19.42, 4.5, 24.84], [-3.72, 4.81, 45.31], [-6.92, 5.19, 44.94], [-4.41, 1.68, 44.95], [-7.67, 2.02, 43.64], [-3.67, 3.28, 43.94], [-5.15, 5.33, 43.93], [-1.85, 3.09, 43.02], [-4.73, 0.34, 43.01], [-4.96, 3.9, 42.43], [-1.88, 6.03, 40.22], [-5.2, 0.92, 39.74], [-1.44, 2.43, 39.74], [-4.51, 4.21, 38.77], [-2.01, 0.75, 38.77], [-7.0, 0.94, 38.77], [-3.81, 0.79, 37.81], [-7.57, 6.0, 37.8], [-7.14, 2.41, 37.32], [-3.89, 4.66, 35.07], [-7.06, 5.29, 34.58], [-4.33, 1.51, 34.58], [-7.75, 1.97, 33.61], [-3.76, 3.19, 33.61], [-5.26, 5.25, 33.61], [-1.96, 3.16, 32.64], [-4.68, 0.19, 32.64], [-5.12, 3.78, 32.16], [-1.83, 5.82, 29.71], [-4.96, 1.0, 29.35], [-1.24, 2.29, 29.35], [-4.17, 4.31, 27.92], [-1.88, 0.65, 28.36], [-6.8, 1.12, 28.49], [-3.67, 0.89, 27.34], [-7.44, 6.21, 27.47], [-6.98, 2.67, 27.17], [-16.69, 2.56, 45.31], [-0.43, 2.95, 44.94], [-17.38, 6.18, 44.95], [-1.18, 6.52, 43.64], [-16.64, 1.03, 43.94], [-18.13, 3.08, 43.93], [-14.83, 0.84, 43.02], [-17.71, 4.84, 43.01], [-17.93, 1.66, 42.43], [-14.85, 3.78, 40.22], [-18.17, 5.41, 39.74], [-14.41, 0.18, 39.74], [-17.48, 1.97, 38.77], [-14.98, 5.25, 38.77], [-0.51, 5.44, 38.77], [-16.78, 5.29, 37.81], [-1.08, 3.75, 37.8], [-0.65, 0.16, 37.32], [-16.87, 2.41, 35.07], [-0.57, 3.04, 34.58], [-17.31, 6.0, 34.58], [-1.26, 6.47, 33.61], [-16.73, 0.94, 33.61], [-18.23, 3.0, 33.61], [-14.93, 0.91, 32.64], [-17.65, 4.68, 32.64], [-18.1, 1.53, 32.16], [-14.76, 3.89, 30.0], [-18.04, 5.25, 29.37], [-14.63, 0.43, 29.48], [-17.39, 1.71, 28.04], [-14.87, 5.38, 28.56], [-0.34, 5.25, 28.38], [-16.63, 5.07, 27.45], [-0.8, 3.51, 27.36], [-0.55, 6.7, 26.96], [-10.2, 0.32, 45.31], [-13.41, 0.7, 44.94], [-10.9, 3.93, 44.95], [-14.15, 4.27, 43.64], [-10.15, 5.53, 43.94], [-11.64, 0.84, 43.93], [-8.34, 5.33, 43.02], [-11.22, 2.59, 43.01], [-11.45, 6.15, 42.43], [-8.36, 1.53, 40.22], [-11.69, 3.16, 39.74], [-7.92, 4.68, 39.74], [-11.0, 6.46, 38.77], [-8.5, 3.0, 38.77], [-13.49, 3.19, 38.77], [-10.3, 3.04, 37.81], [-14.06, 1.51, 37.8], [-13.62, 4.66, 37.32], [-10.38, 0.16, 35.07], [-13.54, 0.8, 34.58], [-10.82, 3.75, 34.58], [-14.24, 4.22, 33.61], [-10.25, 5.44, 33.61], [-11.74, 0.75, 33.61], [-8.45, 5.4, 32.64], [-11.17, 2.44, 32.64], [-11.61, 6.03, 32.16], [-8.15, 1.71, 29.97], [-11.52, 3.19, 29.55], [-7.81, 4.97, 29.47], [-10.76, 6.64, 28.79], [-8.35, 3.23, 28.58], [-13.34, 3.32, 28.61], [-10.16, 3.25, 27.59], [-13.91, 1.66, 27.55], [-13.3, 4.96, 27.34]], "largest_force_eV_per_A": 0.048}, "notes_on_the_results": {"warnings": ["The slab of Sm₂O₂S carries a field, by which its levels are put 0.13 eV lower at the interface than in its middle. The values are less sure for that."]}, "run_times": ["structure search with the learned potential PET-MAD and D3 (258 atoms): 619 s on 16 vCPUs (AMD EPYC).", "r²SCAN+rVV10 potentials and edges of a bulk crystal in our DFT code, 2 runs (5 to 18 atoms): 7 s each on 16 vCPUs (AMD EPYC).", "HSE06 band edges of a bulk crystal in our DFT code (5 atoms): 22 s on 16 vCPUs (AMD EPYC).", "HSE06 band edges of a bulk crystal in our DFT code (18 atoms): 23 s on 16 vCPUs (Intel Xeon).", "r²SCAN+rVV10 relaxation of a slab in our DFT code (258 atoms): 1,628 s on 60 vCPUs (AMD EPYC).", "r²SCAN+rVV10 single point of a slab in our DFT code (258 atoms): 479 s on 60 vCPUs (AMD EPYC).", "r²SCAN+rVV10 relaxation of a slab in our DFT code, 2 runs (108 to 150 atoms): 212 to 386 s each on 16 vCPUs (AMD EPYC).", "r²SCAN+rVV10 single point of a slab in our DFT code, 2 runs (108 to 150 atoms): 137 to 187 s each on 16 vCPUs (AMD EPYC)."]}